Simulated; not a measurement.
{"reaction": "CoCl2 + HI → CoClI + HCl", "what": "Protolysis in the gas: the I of HI takes the place of Cl on Co, and that leaves with its H.", "about": "One reaction of two uncharged molecules in the gas. The first is a precursor for atomic layer or chemical vapour deposition, a fragment of one or the product of its earlier exchanges, and the other a co-reactant, etchant, by-product or radical that it may meet. Such reactions run where doses overlap, and are only analogues of those on a surface. The reaction was listed by rule, so the same pair may react faster in another way, and its molecules may never have been made. Each is taken as a monomer, though some, such as BH3 and many of Al's, dimerise. Formulas show which atoms are joined, and no multiple bonds.", "method": {"program": "PySCF 2.15.1, in Gaussian basis sets with density fitting. Elements beyond Kr have scalar-relativistic core potentials, and lighter ones no relativity.", "search": "The learned potential OrbMol-v2 searched each molecule's shapes, conformers and spins. It sought the path from random guesses with the bonds half made, and by drawing the free molecules together, and followed each saddle down on both sides. Isomers of one complex are taken to interconvert freely.", "structures": "The lowest few forms of each molecule and the lowest path's saddles were relaxed in ωB97X-D3(BJ), in def2-TZVP with def2-SVP on C and H. So were that path's intermediates, and the reactants' complex and the deepest one where the potential binds them by over 34 kJ/mol, in one whole spin. That functional also gave the harmonic vibrations (by finite differences), the dipoles, the Mayer bond orders and the Hirshfeld charges, whose free atoms are spherical, spin-restricted Hartree–Fock ones.", "energies": "Single points on those structures in def2-TZVPD, with no counterpoise correction. ωB97M-V is the main method, and each molecule has the spin that is lowest in it. Open shells are unrestricted, and so is a singlet saddle, pair's complex or molecule with a partly filled d shell, where ωB97X-D3(BJ) finds that lower. Those states were tested for stability only in that functional, from which the others start. The d⁰ molecules of Cr, Ru and Os were tested too, unless a doubt says otherwise, but are taken as open shells only where all four functionals prefer that by 8 kJ/mol or more, since exact exchange favours it. Other singlet molecules are restricted and untested. r²SCAN has no exact exchange, and usually puts barriers too low. Spin–orbit coupling is left out, but for the levels of free O, OH and halogen atoms, which are from separate first-order PBE0 runs in our DFT code.", "CCSD(T)": "On restricted Hartree–Fock orbitals with a frozen core, in def2-TZVPP, plus MP2's change on going to def2-QZVPP. It isn't extrapolated to a complete basis. Transition metals' outer s and p shells, and the d shells of Ga to Br and In to I, are correlated in these valence bases with no counterpoise correction, which overbinds their saddles and complexes (by up to 26 kJ/mol, or 39%, in a few tests in MP2).", "thermal_terms": "Ideal gases at 1 bar, of rigid rotors with unscaled harmonic vibrations, each in one conformer. The entropy of modes under about 100 cm⁻¹ is damped by Grimme's formula. All the methods share these terms.", "rates": "Transition-state theory from the free reactants over each saddle, with Eckart's tunnelling. That is in series with their meeting, as hard spheres 5 Å across, and with the products' parting, by detailed balance with such a meeting (or for a single product, with its falling apart at kT/h). They're forward rates, in the limit of high pressure, with any complex in a steady state. An error of 10 kJ/mol changes one eightfold at 300 °C. The shared entropies' error can be tenfold too, and isn't in the spread."}, "known_errors": ["Against measurements on small molecules, ωB97M-V missed three of our five marks. Its reaction enthalpies are off by 7 kJ/mol on average (8%) in 27 cases with no transition metal, which passed, and by 20 (24%) in 14 with one, which missed. Its 16 rates of abstraction are off threefold on average, which passed. Its 12 other rates are off twentyfold, and their changes between like cases by 106%, which missed. The worst are its only two of transition metals: Ti(NMe2)4 with NH3 is ten million times too slow, for no known reason, and Fe(CO)4 with H2, which changes spin, 20,000 times too fast. Its 20 activation energies are off by 7 kJ/mol (42%), which missed. In that order CCSD(T), which lacks that Ti case, is off by 6%, 16%, elevenfold, eightfold and 21%. Four more cases have no calculated rate. Nearly all the rates are of silanes and germanes, and none is of Mo, W, Ru, Rh or Ir, nor of an exchange between centres, a silylation, an addition to an oxo or a transfer of O.", "In 47 random cases with a rate, most of them small, a separate search from other random starts gave one over ten times higher in 1 (2%), by 300,000 times, and over ten times lower in 2.", "DFT refines only the potential's lowest saddle for a stage, unless that fails. "], "molecules": {"CoCl2": {"spin": "quartet", "reacting_bonds": ["Co–Cl 2.09 Å, order 1.13"], "charges_e": ["Co +0.44"], "dipole_D": 0.0, "symmetry_number": 2}, "HI": {"spin": "singlet", "reacting_bonds": ["H–I 1.61 Å, order 0.99"], "dipole_D": 0.51, "symmetry_number": 1}, "CoClI": {"spin": "quartet", "reacting_bonds": ["Co–I 2.40 Å, order 1.27"], "charges_e": ["Co +0.38"], "dipole_D": 0.71, "symmetry_number": 1}, "HCl": {"spin": "singlet", "reacting_bonds": ["H–Cl 1.28 Å, order 0.99"], "dipole_D": 1.26, "symmetry_number": 1}}, "reaction_enthalpy_at_298_K_kJ_mol": {"ωB97M-V": -12.7, "PW6B95-D3(BJ)": -17.2, "PBE0-D3(BJ)": -18.0, "r²SCAN-D4": -16.3, "CCSD(T)": -15.8, "range": "5.3 kJ/mol, 33% of their mean size", "signs": "agree"}, "of_which_zero_point_kJ_mol": 2.4, "reaction_entropy_at_298_K_J_mol_K": 3.7, "ωB97M-V_reaction_free_energy_at_1_bar_kJ_mol": {"100 °C": -14.0, "200 °C": -14.2, "300 °C": -14.5, "400 °C": -14.6}, "paths": [{"whole_spin": "quartet", "tries": 64, "path": "The lowest found. A lower one may exist.", "stages": [{"no_barrier": "On the potential the free reactants can fall together into the products' complex with no barrier. ωB97X-D3(BJ) single points at 20 places on that approach, from +1 to -67 kJ/mol over those molecules in their lowest spins, show none over 4 kJ/mol, though one between two of them wouldn't show, and that functional and basis tend to bind more than ωB97M-V does."}], "lowest_complexes_found": [{"what": "the products' complex", "enthalpy_over_the_free_reactants_at_298_K_kJ_mol": {"ωB97M-V": -46.3, "PW6B95-D3(BJ)": -50.0, "PBE0-D3(BJ)": -53.9, "r²SCAN-D4": -52.0, "range": "7.6 kJ/mol, 15% of their mean size", "signs": "agree"}, "entropy_at_298_K_J_mol_K": -103.0, "parting": ["Co–Cl 2.50 Å, order 0.35", "H–I 4.84 Å, order 0.00"], "forming": ["Co–I 2.44 Å, order 1.16", "H–Cl 1.29 Å, order 0.93"], "charge_on_the_first_reactants_atoms_e": 0.06, "spin_on_them": 2.85}, {"what": "the reactants' complex", "enthalpy_over_the_free_reactants_at_298_K_kJ_mol": {"ωB97M-V": -35.9, "PW6B95-D3(BJ)": -39.8, "PBE0-D3(BJ)": -42.8, "r²SCAN-D4": -40.9, "range": "6.9 kJ/mol, 17% of their mean size", "signs": "agree"}, "entropy_at_298_K_J_mol_K": -102.8, "parting": ["Co–Cl 2.15 Å, order 0.98", "H–I 1.61 Å, order 0.96"], "forming": ["Co–I 2.71 Å, order 0.45", "H–Cl 3.33 Å, order 0.00"], "charge_on_the_first_reactants_atoms_e": -0.27, "spin_on_them": 2.92}]}], "rates": {"no_saddle": "The methods enter only by the reaction's free energy, so their agreement says nothing of the rate's error.", "°C": [100, 200, 300, 400], "log10_rate_constant_cm3_per_molecule_and_s": {"ωB97M-V": [-9.6, -9.5, -9.5, -9.5], "PW6B95-D3(BJ)": [-9.6, -9.5, -9.5, -9.4], "PBE0-D3(BJ)": [-9.6, -9.5, -9.5, -9.4], "r²SCAN-D4": [-9.6, -9.5, -9.5, -9.4], "CCSD(T)": [-9.6, -9.5, -9.5, -9.4], "range": [0.0, 0.0, 0.0, 0.1]}, "ωB97M-V_log10_chance_per_collision": [0.0, 0.0, 0.0, 0.0], "ωB97M-V_limited_at_300_°C_by": "the reactants' meeting, so this is only a ceiling, and the need to line up can make the real rate far lower"}, "run_times": ["search over shapes, conformers and spins, with the learned potential OrbMol-v2, 4 runs (2 to 3 atoms): 7 to 15 s each on 4 vCPUs (AMD EPYC, Intel Xeon).", "ωB97X-D3(BJ) relaxations and vibrations, and single points in four functionals, in PySCF, 2 runs (3 atoms): 1,022 to 1,369 s each on 16 vCPUs (AMD EPYC).", "ωB97X-D3(BJ) relaxations and vibrations, and single points in four functionals, in PySCF, 2 runs (2 atoms): 8 to 11 s each on 4 vCPUs (AMD EPYC).", "search for a reaction's path, with the learned potential OrbMol-v2 (5 atoms): 91 s on 16 vCPUs (AMD EPYC).", "ωB97X-D3(BJ) single points along a path, in PySCF (5 atoms): 1,122 s on 8 vCPUs (AMD EPYC).", "ωB97X-D3(BJ) relaxation of a complex, its vibrations, and single points in four functionals, in PySCF, 2 runs (5 atoms): 768 to 851 s each on 8 vCPUs (Intel Xeon).", "CCSD(T) in a triple-zeta basis, and MP2 in that and a quadruple-zeta one, in PySCF, 2 runs (3 atoms): 379 to 607 s each on 8 vCPUs (AMD EPYC).", "CCSD(T) in a triple-zeta basis, and MP2 in that and a quadruple-zeta one, in PySCF, 2 runs (2 atoms): 4 to 5 s each on 4 vCPUs (AMD EPYC)."]}